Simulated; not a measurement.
{"material": "Cm ScAl₃N₄(010) [wurtzite (11-20)] on P-3m1 SnSe₂(0001)", "family": "junctions of semiconductors and insulators", "design": {"substrate": "SnSe2", "film": "ScAl3N4", "fit": 1}, "method": "One abrupt interface between two stoichiometric slabs in vacuum, at 0 K, with the film strained to the substrate. Indices are on the axes of each space group's standard setting. Each crystal was relaxed beforehand in r²SCAN+rVV10 in VASP. The learned potential PET-MAD ranked its faces and endings, and with D3 chose the arrangement, and but for magnetic metals and some other magnets set the film's thinning and inner displacements and each slab's far face, which DFT holds as they are. r²SCAN+rVV10 in our DFT code (PAW, 480 eV, dipole correction) relaxed up to 6 Å on each side of the interface, and the same atoms of each slab alone, for up to three pairs of endings. The values are those of the pair with the highest work of separation less the cost of its two cuts, which is the potential's less what the bare slabs gain in DFT. Band edges are those of the unstrained bulk crystals in HSE06, plus any spin–orbit shift from r²SCAN in VASP, lined up by the atoms' potentials in each slab's middle, and followed to the interface along any field there.", "check_against_measurements": {"summary": "The valence offsets were compared with published measurements on 103 pairs, whatever face was measured, and the conduction offsets on 40, many of them derived from measured gaps. They were 0.91 and 0.93 eV off (root mean square). Half of the valence offsets were within 0.38 eV, but 19 missed by over 1 eV, and the worst by 3.9 eV. Sorted afterwards, those with a face that is said to be made neutral by a partly filled plane, or with a warning of a field, did no better than predicting no change, and those with a gap of over 6 eV were about 1.2 eV off. The work and the dipole are unchecked. About a fifth of the library was added after this comparison: most of its magnets, ordered alloys and semimetals, every crystal of over 24 atoms, and those with Pr, Nd or a noble gas.", "properties": {"valence offset": {"bar": "missed, with a mean error in a change of 0.92 eV, against a bar of 0.35 and 1.76 for predicting no change", "least_change_taken_as_resolved": "0.95 eV"}, "conduction offset": {"bar": "missed, with a mean error in a change of 0.70 eV, against a bar of 0.35 and 1.42 for predicting no change", "least_change_taken_as_resolved": "0.95 eV"}}}, "known_limit": "Our DFT code often warns that a k-mesh, which is shifted off Γ, lacks the crystal's symmetry. For 107 bulk crystals with that warning, the HSE06 gaps were within 0.1 eV of VASP's. Its effect on the slabs is untested.", "warnings": ["ScAl₃N₄ is a small ordered cell, which stands for a crystal whose mixed atoms are usually disordered. Its gap and band edges may differ from a random one's by a few tenths of an eV.", "Nothing tests how far the two crystals would react in time, or whether this interface could be grown. Other faces, endings or oxygen contents can give very different values."], "substrate": {"formula": "SnSe2", "space_group": "P-3m1", "lattice_lengths_A": [3.835, 3.835, 6.22], "face": "(0001)", "cells_in_the_ending": 1, "outer_planes_before_relaxing": "Se, Sn at 1.6 Å", "on_the_relaxed_bare_face": "each element's outermost atom lies at a depth of 0.0 Å for Se and 1.6 Å for Sn", "hse06_gap_eV": 1.27, "r2scan_rvv10_gap_without_spin_orbit_coupling_eV": 0.89, "spin_orbit_coupling_included": true, "bare_ionisation_energy_eV": 6.46, "bare_electron_affinity_eV": 5.19}, "film": {"formula": "ScAl3N4", "space_group": "Cm", "lattice_lengths_A": [11.554, 3.202, 5.592], "face": "(010)", "cells_in_the_ending": 1, "outer_planes_before_relaxing": "ScAl₃N₄, ScAl₃N₄ at 1.6 Å", "on_the_relaxed_bare_face": "each element's outermost atom lies at a depth of 0.0 Å for Sc, 0.1 Å for N and 0.5 Å for Al", "note": "The lattice lengths are the unstrained crystal's, and the bare levels the strained film's.", "hse06_gap_eV": 5.04, "r2scan_rvv10_gap_without_spin_orbit_coupling_eV": 4.23, "spin_orbit_coupling_included": false, "bare_ionisation_energy_eV": 6.07, "bare_electron_affinity_eV": 1.03}, "fit": "2 cells of ScAl₃N₄(010) on 9 of SnSe₂(0001), with [001] along [11-20], in 114.6 Å² and 300 atoms; the film is strained by +2.9% and −1.5% in the plane and −0.3% along its normal", "values": {"valence_offset_eV": -0.52, "conduction_offset_eV": 3.25, "work_of_separation_J_per_m2": 0.48, "shortest_distance_across_A": 1.92, "interface_dipole_eV": -0.91, "alignment": "straddling (type I), with the lower conduction edge in SnSe₂ and the higher valence edge in SnSe₂"}, "standard_errors": {}, "definitions": {"valence_offset_eV": "The film's valence edge less the substrate's.", "conduction_offset_eV": "The film's conduction edge less the substrate's.", "work_of_separation_J_per_m2": "The energy to part the interface into two relaxed slabs, with the film still strained.", "shortest_distance_across_A": "The shortest distance between an atom of the substrate and one of the film.", "interface_dipole_eV": "How far joining raises the film's levels against the substrate's, from where a common vacuum level puts them."}, "search": ["the learned potential PET-MAD, with D3's dispersion, relaxed 32 placings, and has a work of separation of 0.51 J/m² for this one", "SnSe₂ ends, before relaxing and in one cell of its face, in Se, Sn at 1.6 Å", "ScAl₃N₄ ends, before relaxing and in one cell of its face, in ScAl₃N₄, ScAl₃N₄ at 1.6 Å", "ScAl₃N₄'s indices are on its ordered cell's axes, and its (010) is the (11-20) face of its parent wurtzite"], "other_endings": [], "bonding": "shortest distance across 1.92 Å (N–Se, the film's atom first); contacts within 1.17 times their covalent radii and 0.7 Å of both atoms' shortest: N–Se 0.9 per nm² at 1.92 Å, Al–Se 3.5 per nm² at 2.64–2.81 Å, Sc–Se 3.5 per nm² at 2.87–3.01 Å", "structure": {"cell_A": [[11.504, 0.0, 0.0], [-5.752, 9.962, 0.0], [0.0, 0.0, 56.0]], "symbols": "Se Sn Se Se Sn Se Se Sn Se Se Sn Se Se Sn Se Se Sn Se Se Sn Se Se Sn Se Se Sn Se Se Sn Se Se Sn Se Se Sn Se Se Sn Se Se Sn Se Se Sn Se Se Sn Se Se Sn Se Se Sn Se Se Sn Se Se Sn Se Se Sn Se Se Sn Se Se Sn Se Se Sn Se Se Sn Se Se Sn Se Se Sn Se Se Sn Se Se Sn Se Se Sn Se Se Sn Se Se Sn Se Se Sn Se Se Sn Se Se Sn Se Se Sn Se Sc Al Al Al N N N N Sc Al Al Al N N N N Sc Al Al Al N N N N Sc Al Al Al N N N N Sc Al Al Al N N N N Sc Al Al Al N N N N Sc Al Al Al N N N N Sc Al Al Al N N N N Sc Al Al Al N N N N Sc Al Al Al N N N N Sc Al Al Al N N N N Sc Al Al Al N N N N Sc Al Al Al N N N N Sc Al Al Al N N N N Sc Al Al Al N N N N Sc Al Al Al N N N N Sc Al Al Al N N N N Sc Al Al Al N N N N Sc Al Al Al N N N N Sc Al Al Al N N N N Sc Al Al Al N N N N Sc Al Al Al N N N N Sc Al Al Al N N N N Sc Al Al Al N N N N", "substrate_atoms": 108, "positions_from_the_learned_potential_A": [[1.92, 1.11, 6.98], [0.01, 0.0, 8.55], [0.0, 2.22, 10.12], [1.92, 1.11, 13.15], [0.0, 0.0, 14.73], [0.0, 2.21, 16.3], [1.92, 1.11, 19.37], [0.0, 0.0, 20.95], [0.0, 2.21, 22.52], [2.0, 1.1, 25.5], [-0.01, 0.02, 26.9], [-0.02, 2.03, 28.63], [0.01, 4.43, 6.98], [-1.91, 3.32, 8.55], [-1.91, 5.54, 10.12], [0.0, 4.43, 13.15], [-1.92, 3.32, 14.73], [-1.92, 5.53, 16.3], [0.0, 4.43, 19.37], [-1.92, 3.32, 20.95], [-1.92, 5.53, 22.52], [0.02, 4.38, 25.51], [9.62, 3.25, 26.99], [-1.84, 5.57, 28.68], [-1.91, 7.75, 6.98], [-3.83, 6.64, 8.55], [-3.83, 8.86, 10.12], [-1.92, 7.75, 13.15], [-3.83, 6.64, 14.73], [-3.83, 8.86, 16.3], [-1.92, 7.75, 19.37], [-3.83, 6.64, 20.95], [-3.83, 8.86, 22.52], [-1.89, 7.8, 25.51], [-3.77, 6.64, 27.07], [-3.81, 8.81, 28.61], [5.76, 1.11, 6.98], [3.84, 0.0, 8.55], [3.84, 2.22, 10.12], [5.75, 1.11, 13.15], [3.83, -0.0, 14.73], [3.83, 2.21, 16.3], [5.75, 1.11, 19.37], [3.83, -0.0, 20.95], [3.83, 2.21, 22.52], [5.76, 1.23, 25.66], [3.86, 0.03, 27.13], [3.74, 2.26, 28.82], [3.84, 4.43, 6.98], [1.93, 3.32, 8.55], [1.92, 5.54, 10.12], [3.83, 4.43, 13.15], [1.92, 3.32, 14.73], [1.92, 5.53, 16.3], [3.83, 4.43, 19.37], [1.92, 3.32, 20.95], [1.92, 5.53, 22.52], [3.85, 4.43, 25.62], [1.91, 3.26, 27.11], [1.8, 5.57, 28.62], [1.92, 7.75, 6.98], [0.01, 6.64, 8.55], [0.0, 8.86, 10.12], [1.92, 7.75, 13.15], [0.0, 6.64, 14.73], [0.0, 8.86, 16.3], [1.92, 7.75, 19.37], [0.0, 6.64, 20.95], [0.0, 8.86, 22.52], [1.87, 7.81, 25.54], [-0.03, 6.63, 27.02], [-0.04, 8.97, 28.75], [9.59, 1.11, 6.98], [7.68, 0.0, 8.55], [7.67, 2.22, 10.12], [9.59, 1.11, 13.15], [7.67, -0.0, 14.73], [7.67, 2.21, 16.3], [9.59, 1.11, 19.37], [7.67, -0.0, 20.95], [7.67, 2.21, 22.52], [9.49, 1.03, 25.44], [7.66, 0.01, 27.18], [7.82, 2.28, 28.7], [7.68, 4.43, 6.98], [5.76, 3.32, 8.55], [5.76, 5.54, 10.12], [7.67, 4.43, 13.15], [5.75, 3.32, 14.73], [5.75, 5.53, 16.3], [7.67, 4.43, 19.37], [5.75, 3.32, 20.95], [5.75, 5.53, 22.52], [7.63, 4.44, 25.58], [5.75, 3.39, 27.28], [5.75, 5.57, 28.8], [5.76, 7.75, 6.98], [3.84, 6.64, 8.55], [3.84, 8.86, 10.12], [5.75, 7.75, 13.15], [3.83, 6.64, 14.73], [3.83, 8.86, 16.3], [5.75, 7.75, 19.37], [3.83, 6.64, 20.95], [3.83, 8.86, 22.52], [5.74, 7.7, 25.52], [3.78, 6.67, 27.08], [3.82, 8.78, 28.72], [-0.42, 2.26, 49.02], [-2.21, 4.48, 48.44], [-0.71, 7.01, 48.56], [3.64, 9.58, 48.54], [9.15, 2.72, 48.71], [-0.56, 5.2, 48.66], [3.5, 7.83, 48.94], [11.03, 0.32, 48.67], [-3.38, 7.24, 47.36], [-5.28, 9.63, 47.23], [2.4, 2.12, 47.25], [0.53, 4.64, 47.22], [6.1, 7.71, 47.22], [2.39, 0.16, 47.21], [0.65, 2.78, 47.34], [2.38, 5.15, 47.17], [-0.48, 2.22, 45.7], [-2.43, 4.58, 45.58], [-0.53, 7.11, 45.62], [3.39, 9.63, 45.6], [8.99, 2.68, 45.62], [-0.51, 5.13, 45.62], [3.47, 7.74, 45.69], [11.02, 0.14, 45.61], [-3.38, 7.18, 44.04], [-5.32, 9.55, 44.04], [2.34, 2.12, 44.04], [0.5, 4.64, 44.04], [6.1, 7.65, 44.04], [2.35, 0.15, 44.04], [0.6, 2.77, 44.04], [2.38, 5.1, 44.04], [-0.5, 2.2, 42.45], [-2.44, 4.57, 42.45], [-0.53, 7.1, 42.45], [3.37, 9.63, 42.45], [8.98, 2.67, 42.45], [-0.53, 5.13, 42.45], [3.47, 7.75, 42.45], [11.01, 0.12, 42.45], [-3.38, 7.18, 40.85], [-5.32, 9.55, 40.85], [2.34, 2.12, 40.85], [0.5, 4.64, 40.85], [6.1, 7.65, 40.85], [2.35, 0.15, 40.85], [0.6, 2.77, 40.85], [2.38, 5.1, 40.85], [-0.5, 2.2, 39.26], [-2.44, 4.57, 39.26], [-0.53, 7.1, 39.26], [3.37, 9.63, 39.26], [8.98, 2.67, 39.26], [-0.53, 5.13, 39.26], [3.47, 7.75, 39.26], [11.01, 0.12, 39.26], [-3.38, 7.18, 37.66], [-5.32, 9.55, 37.66], [2.34, 2.12, 37.66], [0.5, 4.64, 37.66], [6.1, 7.65, 37.66], [2.35, 0.15, 37.66], [0.6, 2.77, 37.66], [2.38, 5.1, 37.66], [-0.49, 2.22, 36.03], [-2.43, 4.59, 36.08], [-0.53, 7.1, 36.08], [3.37, 9.61, 36.08], [8.98, 2.68, 36.08], [-0.52, 5.12, 36.09], [3.46, 7.74, 36.03], [11.0, 0.15, 36.1], [-3.36, 7.22, 34.36], [-5.31, 9.59, 34.55], [2.37, 2.12, 34.49], [0.54, 4.66, 34.53], [6.12, 7.68, 34.53], [2.37, 0.15, 34.51], [0.62, 2.78, 34.42], [2.41, 5.14, 34.55], [-0.46, 2.3, 32.72], [-2.4, 4.64, 32.91], [-0.47, 7.11, 32.91], [3.42, 9.67, 32.88], [9.01, 2.73, 32.88], [-0.49, 5.16, 32.94], [3.58, 7.82, 32.76], [11.03, 0.22, 32.95], [-3.25, 7.18, 31.03], [-5.04, 9.49, 31.7], [2.27, 2.14, 31.49], [0.8, 4.73, 31.61], [6.37, 7.71, 31.51], [2.31, 0.33, 31.51], [0.69, 2.97, 31.18], [2.48, 5.33, 31.58], [5.33, 2.26, 49.02], [3.54, 4.48, 48.44], [5.04, 7.01, 48.56], [-2.11, 9.58, 48.54], [3.39, 2.72, 48.71], [5.2, 5.2, 48.66], [-2.26, 7.83, 48.94], [5.28, 0.32, 48.67], [2.37, 7.24, 47.36], [0.47, 9.63, 47.23], [8.16, 2.12, 47.25], [6.28, 4.64, 47.22], [0.34, 7.71, 47.22], [8.14, 0.16, 47.21], [6.4, 2.78, 47.34], [8.13, 5.15, 47.17], [5.28, 2.22, 45.7], [3.32, 4.58, 45.58], [5.22, 7.11, 45.62], [-2.36, 9.63, 45.6], [3.24, 2.68, 45.62], [5.24, 5.13, 45.62], [-2.29, 7.74, 45.69], [5.27, 0.14, 45.61], [2.38, 7.18, 44.04], [0.43, 9.55, 44.04], [8.1, 2.12, 44.04], [6.25, 4.64, 44.04], [0.35, 7.65, 44.04], [8.1, 0.15, 44.04], [6.35, 2.77, 44.04], [8.13, 5.1, 44.04], [5.25, 2.2, 42.45], [3.31, 4.57, 42.45], [5.22, 7.1, 42.45], [-2.38, 9.63, 42.45], [3.23, 2.67, 42.45], [5.23, 5.13, 42.45], [-2.28, 7.75, 42.45], [5.26, 0.12, 42.45], [2.38, 7.18, 40.85], [0.43, 9.55, 40.85], [8.1, 2.12, 40.85], [6.25, 4.64, 40.85], [0.35, 7.65, 40.85], [8.1, 0.15, 40.85], [6.35, 2.77, 40.85], [8.13, 5.1, 40.85], [5.25, 2.2, 39.26], [3.31, 4.57, 39.26], [5.22, 7.1, 39.26], [-2.38, 9.63, 39.26], [3.23, 2.67, 39.26], [5.23, 5.13, 39.26], [-2.28, 7.75, 39.26], [5.26, 0.12, 39.26], [2.38, 7.18, 37.66], [0.43, 9.55, 37.66], [8.1, 2.12, 37.66], [6.25, 4.64, 37.66], [0.35, 7.65, 37.66], [8.1, 0.15, 37.66], [6.35, 2.77, 37.66], [8.13, 5.1, 37.66], [5.26, 2.22, 36.04], [3.32, 4.59, 36.1], [5.22, 7.1, 36.07], [-2.38, 9.61, 36.08], [3.23, 2.68, 36.08], [5.24, 5.12, 36.08], [-2.29, 7.74, 36.04], [5.25, 0.14, 36.1], [2.4, 7.22, 34.34], [0.45, 9.57, 34.54], [8.12, 2.12, 34.48], [6.3, 4.66, 34.51], [0.36, 7.67, 34.54], [8.12, 0.16, 34.51], [6.37, 2.78, 34.42], [8.16, 5.14, 34.53], [5.27, 2.23, 32.77], [3.4, 4.64, 32.97], [5.3, 7.13, 32.9], [-2.34, 9.64, 32.88], [3.27, 2.75, 32.93], [5.28, 5.18, 32.94], [-2.2, 7.78, 32.73], [5.27, 0.15, 32.94], [2.55, 7.24, 31.05], [0.67, 9.45, 31.64], [7.93, 2.09, 31.49], [6.44, 4.66, 31.51], [0.65, 7.64, 31.54], [8.05, 0.28, 31.5], [6.33, 2.88, 31.21], [8.12, 5.27, 31.51]], "relaxed_positions_A": [[1.92, 1.11, 6.98], [0.01, 0.0, 8.55], [0.0, 2.22, 10.12], [1.92, 1.11, 13.15], [0.0, 0.0, 14.73], [0.0, 2.21, 16.3], [1.92, 1.11, 19.37], [0.0, 0.0, 20.95], [0.0, 2.21, 22.52], [2.04, 1.28, 25.66], [-0.03, 0.11, 27.08], [0.07, 2.34, 29.26], [0.01, 4.43, 6.98], [-1.91, 3.32, 8.55], [-1.91, 5.54, 10.12], [0.0, 4.43, 13.15], [-1.92, 3.32, 14.73], [-1.92, 5.53, 16.3], [0.0, 4.43, 19.37], [-1.92, 3.32, 20.95], [-1.92, 5.53, 22.52], [0.03, 4.41, 25.62], [9.56, 3.43, 27.06], [-1.85, 5.68, 28.72], [-1.91, 7.75, 6.98], [-3.83, 6.64, 8.55], [-3.83, 8.86, 10.12], [-1.92, 7.75, 13.15], [-3.83, 6.64, 14.73], [-3.83, 8.86, 16.3], [-1.92, 7.75, 19.37], [-3.83, 6.64, 20.95], [-3.83, 8.86, 22.52], [-1.89, 7.93, 25.57], [-3.8, 6.79, 27.13], [-3.74, 8.84, 28.79], [5.76, 1.11, 6.98], [3.84, 0.0, 8.55], [3.84, 2.22, 10.12], [5.75, 1.11, 13.15], [3.83, 0.0, 14.73], [3.83, 2.21, 16.3], [5.75, 1.11, 19.37], [3.83, 0.0, 20.95], [3.83, 2.21, 22.52], [5.75, 1.32, 25.83], [3.83, 0.12, 27.29], [3.79, 2.32, 29.03], [3.84, 4.43, 6.98], [1.93, 3.32, 8.55], [1.92, 5.54, 10.12], [3.83, 4.43, 13.15], [1.92, 3.32, 14.73], [1.92, 5.53, 16.3], [3.83, 4.43, 19.37], [1.92, 3.32, 20.95], [1.92, 5.53, 22.52], [3.81, 4.47, 25.8], [1.89, 3.33, 27.38], [1.76, 5.68, 28.7], [1.92, 7.75, 6.98], [0.01, 6.64, 8.55], [0.0, 8.86, 10.12], [1.92, 7.75, 13.15], [0.0, 6.64, 14.73], [0.0, 8.86, 16.3], [1.92, 7.75, 19.37], [0.0, 6.64, 20.95], [0.0, 8.86, 22.52], [1.89, 7.91, 25.61], [-0.04, 6.73, 27.06], [-0.02, 9.05, 28.85], [9.59, 1.11, 6.98], [7.68, 0.0, 8.55], [7.67, 2.22, 10.12], [9.59, 1.11, 13.15], [7.67, 0.0, 14.73], [7.67, 2.21, 16.3], [9.59, 1.11, 19.37], [7.67, 0.0, 20.95], [7.67, 2.21, 22.52], [9.44, 1.2, 25.52], [7.69, 0.1, 27.29], [7.91, 2.38, 28.84], [7.68, 4.43, 6.98], [5.76, 3.32, 8.55], [5.76, 5.54, 10.12], [7.67, 4.43, 13.15], [5.75, 3.32, 14.73], [5.75, 5.53, 16.3], [7.67, 4.43, 19.37], [5.75, 3.32, 20.95], [5.75, 5.53, 22.52], [7.58, 4.55, 25.68], [5.76, 3.49, 27.44], [5.74, 5.65, 28.95], [5.76, 7.75, 6.98], [3.84, 6.64, 8.55], [3.84, 8.86, 10.12], [5.75, 7.75, 13.15], [3.83, 6.64, 14.73], [3.83, 8.86, 16.3], [5.75, 7.75, 19.37], [3.83, 6.64, 20.95], [3.83, 8.86, 22.52], [5.74, 7.81, 25.58], [3.81, 6.78, 27.14], [3.74, 8.77, 28.88], [-0.42, 2.2, 48.96], [-2.22, 4.42, 48.38], [-0.71, 6.95, 48.51], [3.63, 9.51, 48.49], [9.14, 2.65, 48.66], [-0.56, 5.14, 48.6], [3.49, 7.76, 48.88], [11.03, 0.25, 48.61], [-3.39, 7.18, 47.31], [-5.28, 9.56, 47.17], [2.4, 2.05, 47.2], [0.53, 4.58, 47.16], [6.09, 7.65, 47.16], [2.38, 0.09, 47.16], [0.64, 2.71, 47.28], [2.38, 5.09, 47.11], [-0.48, 2.15, 45.64], [-2.43, 4.52, 45.52], [-0.53, 7.04, 45.56], [3.39, 9.56, 45.54], [8.98, 2.61, 45.56], [-0.52, 5.07, 45.56], [3.46, 7.68, 45.63], [11.02, 0.07, 45.55], [-3.38, 7.12, 43.99], [-5.32, 9.49, 43.99], [2.34, 2.05, 43.99], [0.49, 4.58, 43.99], [6.1, 7.59, 43.99], [2.35, 0.09, 43.99], [0.59, 2.7, 43.99], [2.38, 5.03, 43.99], [-0.5, 2.13, 42.39], [-2.45, 4.51, 42.39], [-0.54, 7.04, 42.39], [3.37, 9.56, 42.39], [8.97, 2.6, 42.39], [-0.53, 5.07, 42.39], [3.47, 7.68, 42.39], [11.01, 0.05, 42.39], [-3.38, 7.12, 40.8], [-5.32, 9.49, 40.8], [2.34, 2.05, 40.8], [0.49, 4.58, 40.8], [6.1, 7.59, 40.8], [2.35, 0.09, 40.8], [0.59, 2.7, 40.8], [2.38, 5.03, 40.8], [-0.5, 2.13, 39.2], [-2.45, 4.51, 39.2], [-0.54, 7.04, 39.2], [3.37, 9.56, 39.2], [8.97, 2.6, 39.2], [-0.53, 5.07, 39.2], [3.47, 7.68, 39.2], [11.01, 0.05, 39.2], [-3.38, 7.12, 37.61], [-5.32, 9.49, 37.6], [2.34, 2.05, 37.61], [0.49, 4.58, 37.6], [6.1, 7.59, 37.61], [2.35, 0.09, 37.6], [0.59, 2.7, 37.61], [2.38, 5.03, 37.6], [-0.49, 2.18, 35.96], [-2.43, 4.52, 36.03], [-0.54, 7.02, 36.03], [3.38, 9.55, 36.03], [8.99, 2.61, 36.02], [-0.52, 5.05, 36.02], [3.47, 7.67, 35.98], [11.0, 0.1, 36.04], [-3.36, 7.16, 34.29], [-5.31, 9.54, 34.49], [2.37, 2.05, 34.41], [0.55, 4.59, 34.45], [6.12, 7.64, 34.5], [2.37, 0.09, 34.44], [0.61, 2.71, 34.29], [2.4, 5.09, 34.49], [-0.43, 2.3, 32.6], [-2.41, 4.54, 32.87], [-0.51, 7.04, 32.92], [3.42, 9.6, 32.85], [9.04, 2.62, 32.81], [-0.5, 5.07, 32.87], [3.62, 7.75, 32.75], [11.01, 0.22, 32.87], [-3.25, 7.07, 30.99], [-5.07, 9.45, 31.63], [2.39, 2.2, 31.33], [0.77, 5.11, 31.44], [6.39, 7.67, 31.49], [2.25, 0.39, 31.47], [0.76, 3.15, 30.86], [2.57, 5.23, 31.51], [5.33, 2.2, 48.96], [3.54, 4.42, 48.38], [5.04, 6.95, 48.51], [-2.12, 9.51, 48.49], [3.39, 2.65, 48.66], [5.19, 5.14, 48.6], [-2.26, 7.76, 48.88], [5.28, 0.25, 48.61], [2.37, 7.18, 47.31], [0.47, 9.56, 47.17], [8.15, 2.05, 47.2], [6.28, 4.58, 47.16], [0.34, 7.65, 47.16], [8.14, 0.09, 47.16], [6.39, 2.71, 47.28], [8.13, 5.09, 47.11], [5.27, 2.15, 45.64], [3.32, 4.52, 45.52], [5.22, 7.04, 45.56], [-2.36, 9.56, 45.54], [3.23, 2.61, 45.56], [5.24, 5.07, 45.56], [-2.29, 7.68, 45.63], [5.27, 0.07, 45.55], [2.37, 7.12, 43.99], [0.43, 9.49, 43.99], [8.09, 2.05, 43.99], [6.25, 4.58, 43.99], [0.35, 7.59, 43.99], [8.1, 0.09, 43.99], [6.35, 2.7, 43.99], [8.13, 5.03, 43.99], [5.25, 2.13, 42.39], [3.31, 4.51, 42.39], [5.22, 7.04, 42.39], [-2.38, 9.56, 42.39], [3.22, 2.6, 42.39], [5.22, 5.07, 42.39], [-2.28, 7.68, 42.39], [5.26, 0.05, 42.39], [2.37, 7.12, 40.8], [0.43, 9.49, 40.8], [8.09, 2.05, 40.8], [6.25, 4.58, 40.8], [0.35, 7.59, 40.8], [8.1, 0.09, 40.8], [6.35, 2.7, 40.8], [8.13, 5.03, 40.8], [5.25, 2.13, 39.2], [3.31, 4.51, 39.2], [5.22, 7.04, 39.2], [-2.38, 9.56, 39.2], [3.22, 2.6, 39.2], [5.22, 5.07, 39.2], [-2.28, 7.68, 39.2], [5.26, 0.05, 39.2], [2.37, 7.12, 37.61], [0.43, 9.49, 37.6], [8.09, 2.05, 37.61], [6.25, 4.58, 37.6], [0.35, 7.59, 37.61], [8.1, 0.09, 37.6], [6.35, 2.7, 37.61], [8.13, 5.03, 37.6], [5.26, 2.17, 35.98], [3.31, 4.52, 36.04], [5.22, 7.02, 36.02], [-2.38, 9.55, 36.02], [3.21, 2.61, 36.01], [5.24, 5.05, 36.02], [-2.29, 7.66, 35.97], [5.24, 0.09, 36.03], [2.4, 7.17, 34.31], [0.44, 9.5, 34.47], [8.13, 2.03, 34.43], [6.31, 4.56, 34.46], [0.35, 7.61, 34.49], [8.12, 0.08, 34.45], [6.38, 2.68, 34.35], [8.17, 5.07, 34.47], [5.27, 2.12, 32.71], [3.43, 4.59, 32.95], [5.33, 7.05, 32.88], [-2.37, 9.59, 32.8], [3.28, 2.7, 32.87], [5.3, 5.11, 32.9], [-2.21, 7.73, 32.65], [5.27, 0.02, 32.82], [2.69, 7.16, 31.04], [0.63, 9.22, 31.51], [7.94, 1.95, 31.44], [6.42, 4.58, 31.46], [0.67, 7.35, 31.51], [8.01, 0.12, 31.45], [6.34, 2.78, 31.15], [8.12, 5.17, 31.47]], "largest_force_eV_per_A": 0.052}, "run_times": ["structure search with the learned potential PET-MAD and D3 (300 atoms): 1,005 s on 16 vCPUs (AMD EPYC).", "r²SCAN+rVV10 potentials and edges of a bulk crystal in our DFT code, 2 runs (3 to 8 atoms): 4 to 5 s each on 16 vCPUs (AMD EPYC, Intel Xeon).", "HSE06 band edges of a bulk crystal in our DFT code, 2 runs (3 to 8 atoms): 6 to 8 s each on 16 vCPUs (AMD EPYC).", "r²SCAN+rVV10 relaxation of a slab in our DFT code, 3 runs (108 to 300 atoms): 68 to 3,224 s each on 16 vCPUs (AMD EPYC, Intel Xeon).", "r²SCAN+rVV10 single point of a slab in our DFT code, 3 runs (108 to 300 atoms): 43 to 643 s each on 16 vCPUs (Intel Xeon)."]}